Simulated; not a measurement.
{"reaction": "Mo(CO)5 + HOSiH2OSiH2OH → MoH(OSiH2OSiH2OH)(CO)5", "site": "HOSiH2OSiH2OH stands for a pair of neighbouring silanols. The surface is silica.", "fragment": "Mo(CO)5 is a fragment of the precursor Mo(CO)6, and the cost of making it is left out.", "what": "Oxidative addition. It breaks H–O, and makes Mo–H and Mo–O.", "about": "In area-selective deposition, unwanted growth often starts at a few sites or flaws of the surface that should stay bare. This is one first reaction at such a site, of a precursor, a fragment of one, an inhibitor, a co-reactant or a by-product. The second reactant is a small molecule that stands for one site of a surface, and its other groups only cap the bonds that would go on into the solid. It's free in the gas, so it lacks the solid's stiffness, crowding and neighbouring sites, and a cap that bends round and binds can set a value or a trend. Each molecule is taken as a monomer, though some dimerise, as many of Al's do. The entropies and rates are those of two free molecules, so they don't give a chance of sticking to a surface. The reaction was listed by rule, so the same pair may react faster in another way, and its molecules may never have been made. A complex may be held by a cap, and needn't be the lowest. Formulas show which atoms were joined at the start, and no multiple bonds.", "method": {"program": "PySCF 2.15.1, in Gaussian basis sets with density fitting. Elements beyond Kr have scalar-relativistic core potentials, and lighter ones no relativity.", "search": "The learned potential OrbMol-v2 searched each molecule's shapes, conformers and spins. It sought the path from random guesses with the bonds half made, and by drawing the free molecules together, and followed each saddle down on both sides. Isomers of one complex are taken to interconvert freely.", "structures": "The lowest few forms of each molecule and the lowest path's saddles were relaxed in ωB97X-D3(BJ), in def2-TZVP with def2-SVP on C and H. So were that path's intermediates, and the reactants' complex and the deepest one where the potential binds them by over 34 kJ/mol, in one whole spin. That functional also gave the harmonic vibrations (by finite differences), the dipoles, the Mayer bond orders and the Hirshfeld charges, whose free atoms are spherical, spin-restricted Hartree–Fock ones.", "energies": "Single points on those structures in def2-TZVPD, with no counterpoise correction. ωB97M-V is the main method, and each molecule has the spin that is lowest in it. Open shells are unrestricted, and so is a singlet saddle, pair's complex or molecule with a partly filled d shell, where ωB97X-D3(BJ) finds that lower. Those states were tested for stability only in that functional, from which the others start. The d⁰ molecules of Cr, Ru and Os were tested too, unless a doubt says otherwise, but are taken as open shells only where all four functionals prefer that by 8 kJ/mol or more, since exact exchange favours it. Other singlet molecules are restricted and untested. r²SCAN has no exact exchange, and usually puts barriers too low. Spin–orbit coupling is left out, but for the levels of free O, OH and halogen atoms, which are from separate first-order PBE0 runs in our DFT code.", "thermal_terms": "Ideal gases at 1 bar, of rigid rotors with unscaled harmonic vibrations, each in one conformer. The entropy of modes under about 100 cm⁻¹ is damped by Grimme's formula. All the methods share these terms.", "rates": "Transition-state theory from the free reactants over each saddle, with Eckart's tunnelling. That is in series with their meeting, as hard spheres 5 Å across, and with the products' parting, by detailed balance with such a meeting (or for a single product, with its falling apart at kT/h). They're forward rates, in the limit of high pressure, with any complex in a steady state. An error of 10 kJ/mol changes one eightfold at 300 °C. The shared entropies' error can be tenfold too, and isn't in the spread."}, "known_errors": ["Against measurements on small molecules, ωB97M-V missed three of our five marks. Its reaction enthalpies are off by 7 kJ/mol on average (8%) in 27 cases with no transition metal, which passed, and by 20 (24%) in 14 with one, which missed. Its 16 rates of abstraction are off threefold on average, which passed. Its 12 other rates are off twentyfold, and their changes between like cases by 106%, which missed. The worst are its only two of transition metals: Ti(NMe2)4 with NH3 is ten million times too slow, for no known reason, and Fe(CO)4 with H2, which changes spin, 20,000 times too fast. Its 20 activation energies are off by 7 kJ/mol (42%), which missed. In that order CCSD(T), which lacks that Ti case, is off by 6%, 16%, elevenfold, eightfold and 21%. Four more cases have no calculated rate. Nearly all the rates are of silanes and germanes, and none is of Mo, W, Ru, Rh or Ir, nor of an exchange between centres, a silylation, an addition to an oxo or a transfer of O.", "In 47 random cases with a rate, most of them small, a separate search from other random starts gave one over ten times higher in 1 (2%), by 300,000 times, and over ten times lower in 2.", "DFT refines only the potential's lowest saddle for a stage, unless that fails. ", "No site's model was checked against a measurement on a surface. So a small difference between two sites may be chance."], "molecules": {"Mo(CO)5": {"spin": "singlet", "charges_e": ["Mo +0.27"], "dipole_D": 2.78, "symmetry_number": 4}, "HOSiH2OSiH2OH": {"spin": "singlet", "reacting_bonds": ["H–O 0.97 Å, order 0.93"], "dipole_D": 2.44, "symmetry_number": 1}, "MoH(OSiH2OSiH2OH)(CO)5": {"search": "This form is from a further search, which made its ligands change places. It's 35 kJ/mol under the first search's in ωB97M-V, from which the path was sought.", "spin": "singlet", "reacting_bonds": ["Mo–H 1.71 Å, order 0.69", "Mo–O 2.09 Å, order 0.64"], "charges_e": ["Mo +0.33"], "dipole_D": 2.07, "symmetry_number": 1}}, "the_parted_bond_in_the_product": "H–O 3.66 Å, order 0.00", "reaction_enthalpy_at_298_K_kJ_mol": {"ωB97M-V": -30.4, "PW6B95-D3(BJ)": -6.9, "PBE0-D3(BJ)": -2.6, "r²SCAN-D4": -9.2, "range": "27.8 kJ/mol, 226% of their mean size", "signs": "agree"}, "of_which_zero_point_kJ_mol": -5.7, "reaction_entropy_at_298_K_J_mol_K": -179.8, "ωB97M-V_reaction_free_energy_at_1_bar_kJ_mol": {"100 °C": 37.4, "200 °C": 56.3, "300 °C": 75.0, "400 °C": 93.6}, "paths": [{"whole_spin": "singlet", "tries": 336, "path": "The lowest found. A lower one may exist.", "stages": [{"saddle_between": "the reactants' complex and the product, by descents on the potential, whose saddle is like this one", "imaginary_mode_cm-1": "1201i", "enthalpy_over_the_free_reactants_at_298_K_kJ_mol": {"ωB97M-V": 66.0, "PW6B95-D3(BJ)": 74.4, "PBE0-D3(BJ)": 74.0, "r²SCAN-D4": 60.9, "range": "13.5 kJ/mol, 20% of their mean size", "signs": "agree"}, "of_which_zero_point_kJ_mol": -11.5, "entropy_at_298_K_J_mol_K": -179.6, "parting": ["H–O 1.53 Å, order 0.18"], "forming": ["Mo–H 1.72 Å, order 0.48", "Mo–O 2.20 Å, order 0.44"], "other_bonds_between_the_two": ["C–H 1.63 Å, order 0.21"], "charge_on_the_first_reactants_atoms_e": 0.25, "structure_Å": "Mo 0.00 0.00 0.00; C 0.43 -0.15 -2.01; O 0.71 -0.16 -3.11; C -0.52 0.19 2.00; O -0.81 0.33 3.09; C 1.67 1.12 0.25; O 2.60 1.77 0.38; C -0.86 1.74 -0.35; O -1.33 2.77 -0.54; C 1.20 -1.76 0.41; O 1.85 -2.65 0.62; O -2.51 0.88 -2.77; H -2.97 1.70 -2.99; Si -2.92 -0.51 -3.56; H -4.40 -0.70 -3.50; H -2.47 -0.47 -4.97; O -2.15 -1.71 -2.80; Si -2.07 -2.32 -1.26; H -0.92 -3.27 -1.28; H -3.34 -3.04 -1.00; O -1.85 -1.18 -0.16; H -1.63 0.30 -0.47"}], "lowest_complexes_found": [{"what": "the reactants' complex", "enthalpy_over_the_free_reactants_at_298_K_kJ_mol": {"ωB97M-V": -91.5, "PW6B95-D3(BJ)": -95.0, "PBE0-D3(BJ)": -92.2, "r²SCAN-D4": -94.4, "range": "3.5 kJ/mol, 4% of their mean size", "signs": "agree"}, "entropy_at_298_K_J_mol_K": -187.7, "parting": ["H–O 0.97 Å, order 0.89"], "forming": ["Mo–H 2.79 Å, order 0.02", "Mo–O 2.35 Å, order 0.23"], "charge_on_the_first_reactants_atoms_e": -0.13}]}], "rates": {"°C": [100, 200, 300, 400], "log10_rate_constant_cm3_per_molecule_and_s": {"ωB97M-V": [-24.7, -22.8, -21.6, -20.6], "PW6B95-D3(BJ)": [-25.9, -23.8, -22.3, -21.3], "PBE0-D3(BJ)": [-25.8, -23.7, -22.3, -21.2], "r²SCAN-D4": [-24.0, -22.3, -21.1, -20.2], "range": [1.9, 1.5, 1.2, 1.1]}, "ωB97M-V_log10_chance_per_collision": [-15.1, -13.3, -12.1, -11.2], "ωB97M-V_limited_at_300_°C_by": "a saddle", "ωB97M-V_tunnelling_factor_at_the_highest_saddle": [2.9, 1.9, 1.5, 1.3]}, "doubts": ["Some of these results are doubtful; see the notes after them."], "notes_on_the_results": {"doubts": ["The proton passes straight from the first OH. ", "The product's values are for its lowest isomer, whose new ligands are 149° apart. The path may end in a higher isomer that has them side by side, and no way between the two was sought."]}, "run_times": ["search over shapes, conformers and spins, with the learned potential OrbMol-v2, 3 runs (11 to 22 atoms): 36 to 285 s each on 4 vCPUs (AMD EPYC, Intel Xeon).", "ωB97X-D3(BJ) relaxations and vibrations, and single points in four functionals, in PySCF, 2 runs (11 atoms): 267 to 1,636 s each on 8 vCPUs (AMD EPYC).", "ωB97X-D3(BJ) relaxations and vibrations, and single points in four functionals, in PySCF, 3 runs (22 atoms): 3,864 to 7,582 s each on 32 vCPUs (AMD EPYC, Intel Xeon).", "search for a reaction's path, with the learned potential OrbMol-v2, 3 runs (22 atoms): 822 to 1,035 s each on 16 vCPUs (AMD EPYC).", "ωB97X-D3(BJ) saddle search and vibrations, and single points in four functionals, in PySCF (22 atoms): 2,818 s on 32 vCPUs (AMD EPYC).", "ωB97X-D3(BJ) relaxation of a complex, its vibrations, and single points in four functionals, in PySCF (22 atoms): 3,495 s on 32 vCPUs (AMD EPYC).", "search for forms with the ligands in other places, with the learned potential OrbMol-v2 (22 atoms): 77 s on 4 vCPUs (Intel Xeon)."]}